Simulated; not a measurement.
{"formula": "La5GeBi2", "space_group": "Pnma", "property": "orbital make-up of the electronic states", "method": {"name": "r²SCAN+rVV10, with Löwdin's projections of the states", "program": "our DFT code", "known_error": "In our tests on 61 crystals, our DFT code and VASP agreed within 0.05 eV on a centre and 1 point on a share nine times in ten, but another choice of orbitals often changes a share by 10 to 60% of itself, and typically moves a centre by 0.1 eV, or by 0.3 for an early metal's d and 0.7 for a metal's p."}, "notes": ["Our DFT code projects the states on free atoms' orbitals, made orthogonal by Löwdin's method, and our own script averages over energy, so counts and shares are approximate.", "A shell's centre is the mean energy of the middle 80% of its filled states, over all its element's atoms, and its marks are the means around their 10% and 90% points. Its count includes its share of the bonds, so a formally empty shell has one too.", "Energies are from the Fermi level, and states are counted down to −12 eV, or −17 for La 5d, Ge 4s, Ge 4p, Bi 6s and Bi 6p. A shell may have gaps between its marks, so its centre is a mean and needn't be a level. Weight in a distant band can pull a mark far out, and the centre too.", "Densities of states are of both spins, and are converged to about 5%, except beside narrow peaks and in dips. Those at the Fermi level are averaged over about 0.1 eV, so beside a steep edge they take in its tail.", "The rest of the states lies in shells that aren't named, such as most elements' outer s, or in no orbital, as between the atoms. Most metals' empty p shells aren't projected on, so their neighbours' counts and shares take in part of that weight.", "The d shell of La is wide enough to take in part of the neighbours' states, so its weight in the filled states and at the Fermi level can be too high.", "The f shell of La is empty in the free atom, so its count is mixed in from other states, and its weight in the filled states and at the Fermi level depends much on the projection.", "These states are calculated without spin–orbit coupling, which would split Bi 6p.", "The remaining notes are on the crystal's structure and ground state.", "r²SCAN+rVV10 can give a metal moments that are too large, or that the real one lacks, and can choose the wrong order."], "caution": "The crystal's structure or ground state is in some doubt; see the notes after the results.", "structure": {"cell": {"a": 12.763, "b": 9.715, "c": 8.454}, "sites": [["La", "4c", -0.0002, 0.25, 0.0327], ["La", "4c", 0.2118, 0.25, 0.3423], ["La", "4c", 0.296, 0.25, 0.8632], ["La", "8d", 0.0604, 0.0483, 0.6844], ["Ge", "4c", 0.4761, 0.25, 0.0953], ["Bi", "8d", 0.175, 0.5071, 0.0721]], "relaxed_in": "r²SCAN+rVV10", "starting_structure": "a guess, made by putting other elements into another crystal's structure, and relaxing or resizing it with learned potentials"}, "values": {"filled_shells": {"La 5d": {"electrons_per_atom": 2.1, "centre_eV": -1.71, "lower_mark_eV": null, "upper_mark_eV": -0.2}, "La 4f": {"electrons_per_atom": 0.1, "centre_eV": -1.42, "lower_mark_eV": -3.5, "upper_mark_eV": -0.2}, "Ge 4s": {"electrons_per_atom": 1.3, "centre_eV": -7.93, "lower_mark_eV": -8.1, "upper_mark_eV": -7.4}, "Ge 4p": {"electrons_per_atom": 2.9, "centre_eV": -1.79, "lower_mark_eV": -2.8, "upper_mark_eV": -1.0}, "Bi 6s": {"electrons_per_atom": 1.6, "centre_eV": -10.91, "lower_mark_eV": -11.1, "upper_mark_eV": -10.8}, "Bi 6p": {"electrons_per_atom": 3.6, "centre_eV": -2.5, "lower_mark_eV": -3.4, "upper_mark_eV": -1.6}}, "states_at_the_fermi_level_per_eV_per_atom": 0.62, "mean_states_per_eV_per_atom_in_ranges_from_the_fermi_level": {"−1.5 to 0 eV": 0.53, "−0.3 to 0 eV": 0.74, "0 to 0.3 eV": 0.82, "0 to 1.5 eV": 1.2}, "shares_at_the_fermi_level_percent": {"La 5d": 81, "La 4f": 7, "Bi 6p": 3, "Ge 4p": 3, "the rest": 6}, "states_at_the_fermi_level_per_eV_per_atom_of_its_element": {"La 5d": 0.81, "La 4f": 0.069, "Ge 4s": 0.01, "Ge 4p": 0.13, "Bi 6s": 0.007, "Bi 6p": 0.074}}, "ground_state": {"method": "r²SCAN+rVV10", "program": "our DFT code", "energy_above_hull_meV_per_atom": 0, "magnetic_order": "antiferromagnetic", "kind_of_order_is_decided_in_this_method": false}, "notes_on_the_results": {"notes": ["Part of La 5d lies far down, among the s bands, which pull its lower mark down to −5.3 eV, so that isn't given as a value.", "Within 1.5 eV of the Fermi level the density of states, per eV and atom and averaged over about 0.1 eV, is highest (2.67) at the upper end of that range. Within 1.5 eV of the Fermi level it is lowest (0.050) at −1.10 eV.", "The remaining notes are on the crystal's structure and ground state.", "The magnetic order is undecided, since the lowest states are too close to rank with confidence."]}, "run_times": {"this_property": ["Our DFT code, r²SCAN+rVV10 single point with density of states, with its SCF unconverged (32 atoms, 60 k-points, 336-point k-mesh for the density of states, spin-polarised): 26 min on 16 vCPUs (Intel Xeon).", "Our DFT code, r²SCAN+rVV10 single point with density of states (32 atoms, 60 k-points, 336-point k-mesh for the density of states, spin-polarised): 30 min on 32 vCPUs (Intel Xeon).", "Together these used 23 vCPU-hours."]}}